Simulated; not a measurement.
{"material": "amorphous As₃₄Ge₁₅Te₅₁", "family": "chalcogenide glasses", "design": {"Ge": 15, "As": 34, "Sb": 0, "Si": 0, "Ga": 0, "chalcogens": {"Te": 100}}, "nominal_atomic_percent": {"As": 34, "Ge": 15, "Te": 51.0}, "method": "One small cell of this glass, which a learned potential quenched from the melt. r²SCAN-D3 in the DFT code relaxed the atoms without spin, in a cell whose volume the potential had set, and HSE06 was run on the result. A gap lies between a cell's highest filled and lowest empty levels at Γ. The gap without tail states leaves about four orbitals per hundred atoms out of each band. The formation energy is from the elements' crystals, with no correction. The quench is many orders of magnitude faster than any real melt's, and the glass has no hydrogen or pores, so a deposited film may be denser or lighter. This composition may crystallise or unmix when it is really melted. In tests r²SCAN-D3 lowered the potential's resting cells by 20 to 75 meV/atom, so the potential's structures are approximate.", "check_against_measurements": "None of these values has been checked against measurements.", "atoms_in_the_cell": {"As": 28, "Ge": 12, "Te": 41}, "shows_crystalline_order": false, "formation_energy_ev_per_atom": 0.101, "r2scan_gap_ev": 0.475, "r2scan_gap_without_tail_states_ev": 0.988, "hse06_gap_ev": 0.721, "hse06_gap_without_tail_states_ev": 1.301, "relaxation": {"converged": true, "steps": 16, "energy_change_ev": -1.639, "largest_force_left_ev_per_angstrom": 0.051}, "structure_from_the_learned_potential": {"cubic_cell_side_angstrom": 13.804, "positions_angstrom": {"As": [[9.85, 11.918, 1.491], [0.327, 1.615, 5.012], [7.608, 2.763, 11.023], [13.011, 9.99, 0.522], [1.486, 6.465, 8.028], [13.676, 9.35, 8.54], [9.13, 13.341, 13.311], [13.801, 4.227, 10.427], [7.472, 11.703, 2.232], [1.264, 0.279, 0.176], [4.45, 2.833, 9.638], [10.581, 8.621, 10.558], [12.304, 6.902, 6.244], [8.799, 6.297, 2.134], [8.837, 11.978, 5.652], [0.508, 2.501, 2.682], [12.45, 6.038, 11.416], [6.191, 4.235, 3.73], [0.742, 7.399, 11.53], [6.979, 12.05, 7.373], [6.139, 1.033, 10.071], [2.044, 5.683, 10.307], [1.741, 6.69, 13.687], [11.723, 6.863, 9.148], [6.322, 4.516, 9.758], [12.703, 13.425, 0.788], [5.409, 6.116, 11.461], [2.643, 12.349, 1.369]], "Ge": [[4.667, 12.536, 13.786], [0.189, 7.868, 1.388], [5.438, 13.699, 4.522], [13.795, 4.759, 3.613], [6.848, 0.721, 7.727], [9.084, 4.809, 6.053], [11.2, 2.596, 12.84], [10.289, 2.487, 9.46], [6.072, 2.822, 12.996], [9.754, 9.874, 8.619], [6.604, 5.207, 13.497], [3.447, 0.164, 3.05]], "Te": [[10.411, 9.516, 0.604], [9.106, 1.825, 7.09], [3.084, 8.84, 13.257], [11.82, 0.403, 4.757], [7.519, 8.504, 8.101], [1.817, 13.255, 4.981], [9.728, 5.184, 8.989], [1.603, 11.264, 8.157], [1.175, 12.852, 11.66], [6.257, 0.72, 0.743], [8.016, 11.55, 11.715], [11.322, 1.733, 1.633], [12.819, 1.775, 8.694], [3.632, 2.945, 12.134], [3.121, 2.692, 2.53], [6.053, 10.3, 0.292], [2.357, 4.321, 6.758], [9.154, 5.585, 13.399], [13.374, 11.016, 2.942], [1.213, 8.801, 3.606], [0.042, 3.262, 12.841], [12.204, 6.098, 2.019], [5.014, 1.804, 6.265], [11.585, 13.658, 12.157], [7.961, 9.986, 4.159], [9.925, 7.341, 5.398], [6.005, 6.351, 2.031], [12.345, 4.311, 5.786], [8.09, 0.178, 4.063], [3.781, 7.704, 7.57], [12.584, 10.272, 10.758], [12.283, 13.136, 7.338], [4.92, 11.483, 5.796], [11.736, 10.052, 6.759], [9.382, 12.403, 9.407], [3.575, 9.761, 9.392], [2.283, 5.857, 4.402], [3.918, 12.635, 11.292], [8.805, 3.863, 3.205], [6.863, 8.24, 10.806], [6.484, 5.563, 5.96]]}}, "structure_relaxed_by_dft": {"cubic_cell_side_angstrom": 13.804, "positions_angstrom": {"As": [[9.592, 11.765, 1.411], [0.47, 1.384, 5.073], [7.569, 2.866, 11.062], [12.402, 9.611, 0.364], [1.525, 6.465, 8.229], [13.784, 9.483, 8.219], [9.208, 13.288, 13.255], [13.779, 4.27, 10.508], [7.203, 11.805, 2.072], [1.363, 0.185, 0.183], [4.314, 3.071, 9.806], [10.728, 8.731, 10.677], [12.267, 7.215, 5.841], [9.399, 6.157, 2.053], [8.559, 11.864, 5.588], [0.574, 2.29, 2.766], [12.633, 6.172, 11.577], [6.425, 4.395, 3.587], [1.085, 7.311, 11.786], [6.931, 12.26, 7.539], [6.021, 1.238, 10.027], [2.173, 5.457, 10.44], [1.707, 6.506, 0.292], [11.802, 6.922, 9.362], [6.3, 4.609, 9.789], [12.858, 13.171, 0.788], [5.437, 6.272, 11.458], [2.862, 12.253, 1.23]], "Ge": [[4.766, 12.699, 13.531], [13.543, 7.605, 1.423], [5.274, 13.7, 4.661], [13.773, 4.528, 3.67], [6.796, 0.981, 7.678], [9.287, 5.002, 5.943], [11.36, 2.155, 12.52], [10.215, 2.474, 9.479], [6.167, 2.967, 13.098], [9.907, 10.059, 8.79], [6.77, 5.354, 13.426], [3.495, 0.056, 2.942]], "Te": [[9.753, 9.341, 0.434], [9.048, 2.076, 7.008], [3.427, 8.404, 0.375], [11.806, 0.494, 4.853], [7.784, 8.57, 8.23], [1.611, 12.914, 4.515], [9.763, 5.261, 9.137], [1.646, 11.518, 8.181], [1.213, 12.572, 11.789], [6.364, 0.823, 0.825], [7.926, 11.832, 11.465], [11.361, 1.44, 1.444], [12.838, 1.867, 8.816], [3.682, 3.102, 12.37], [3.185, 2.64, 2.709], [6.052, 10.383, 0.051], [2.363, 4.397, 6.809], [9.355, 5.464, 13.165], [13.007, 10.867, 2.57], [0.194, 8.478, 3.975], [0.125, 2.929, 12.736], [12.166, 5.35, 1.678], [5.005, 2.039, 6.074], [11.701, 13.159, 12.13], [7.358, 10.087, 4.053], [9.889, 7.538, 4.897], [6.366, 6.54, 1.959], [12.282, 4.46, 5.799], [7.907, 0.123, 4.122], [3.779, 7.748, 7.759], [12.99, 9.991, 10.672], [12.312, 13.314, 7.46], [4.687, 11.831, 6.373], [11.647, 10.116, 6.741], [9.693, 12.715, 9.419], [3.546, 9.877, 9.459], [2.27, 5.74, 4.411], [3.869, 13.14, 11.109], [9.064, 3.819, 3.252], [6.858, 8.476, 10.949], [6.532, 5.727, 5.78]]}}, "run_times": ["a learned potential's quench at 0.5 K/ps in LAMMPS, 4 melts to a run, 4 runs (400 atoms): 5,594 to 6,909 s each on 4 vCPUs (AMD EPYC).", "a learned potential's quench of 6 small cells in LAMMPS (82 atoms): 237 s on 4 vCPUs (AMD EPYC).", "r²SCAN-D3 relaxation, 6 runs (78 to 82 atoms): 139 to 292 s each on 16 vCPUs (AMD EPYC).", "r²SCAN-D3 single point, 6 runs (78 to 82 atoms): 9 to 36 s each on 16 vCPUs (AMD EPYC, Intel Xeon).", "HSE06 single point, 6 runs (78 to 82 atoms): 24 to 46 s each on 16 vCPUs (AMD EPYC, Intel Xeon)."]}